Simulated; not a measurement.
{"series": "Competing phases: perovskite BaTiO₃ with 4 K for Ba and 4 M for Ti in 8 formula units, with its cations in a quasi-random order, stress-free", "what_changes": "M", "about": "These values are gathered from the members' own records, and the series may have further members that aren't given here. A pair of members is compared in the methods that have both. The methods disagree on it if two put it in opposite orders, each by more than any stated margin, and it's otherwise too close to tell if one is within that margin. Signs are counted likewise. A percentage is null where the mean size is within the margin. Agreement between methods doesn't show that they're right.", "quantities": [{"quantity": "its energy over the compounds into which it could split, in meV per formula unit", "methods_and_checks": ["DFT in VASP at 0 K, in small ordered cells, from structures that the learned potential PET-MAD proposed. Each functional has its own relaxations, but for HSE06, which is on the r²SCAN+rVV10 structures. For such cells it has no check against measurements. A doped cell is one arrangement in one shape of cell, either of which can decide the sign of a change."], "members": [{"member": "Nb", "note": "As the cell repeats, its added K and Nb atoms form an endless network of sites under 4 Å apart.", "r²SCAN+rVV10": 59.8, "PBEsol": 46.9, "LDA": 53.6, "HSE06": 52.4}, {"member": "Ta", "note": "As the cell repeats, its added K and Ta atoms form an endless network of sites under 4 Å apart.", "r²SCAN+rVV10": 69.2, "PBEsol": 57.3, "LDA": 71.0, "HSE06": 55.3}], "agreement": {"margin": 1.5, "all methods": {"on_each_member's_sign": {"agree": 2, "disagree": 0}, "on_each_pair's_order": {"agree": 1, "disagree": 0}}, "PBEsol against r²SCAN+rVV10": {"on_each_member's_sign": {"agree": 2, "disagree": 0}, "on_each_pair's_order": {"agree": 1, "disagree": 0}, "mean_difference": -12.4, "mean_absolute_difference_as_percent_of_the_mean_size": 19.2, "mean_absolute_difference_in_changes_between_members_as_percent_of_their_mean_size": 10.6}, "LDA against r²SCAN+rVV10": {"on_each_member's_sign": {"agree": 2, "disagree": 0}, "on_each_pair's_order": {"agree": 1, "disagree": 0}, "mean_difference": -2.2, "mean_absolute_difference_as_percent_of_the_mean_size": 6.2, "mean_absolute_difference_in_changes_between_members_as_percent_of_their_mean_size": 85.1}, "HSE06 against r²SCAN+rVV10": {"on_each_member's_sign": {"agree": 2, "disagree": 0}, "on_each_pair's_order": {"agree": 1, "disagree": 0}, "mean_difference": -10.7, "mean_absolute_difference_as_percent_of_the_mean_size": 16.5, "mean_absolute_difference_in_changes_between_members_as_percent_of_their_mean_size": 69.1}}}]}